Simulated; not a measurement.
{"formula": "La3TcO6(BO3)", "space_group": "P6_3", "property": "effective masses", "method": {"name": "r²SCAN without spin–orbit coupling or phonons, as the bare bands' conductivity masses, averaged over each edge's carriers at 300 K", "program": "The DFT code and BoltzTraP2 26.3.1"}, "notes": ["A carrier's mass is the harmonic mean over directions.", "The distance to the next band is the least at one k-point, among the states within 0.1 eV of the edge.", "The moments are held in their order, which a real crystal may have lost at 300 K. Another order, even of nearly the same energy, can halve or double a heavy mass.", "Values are capped at 50 mₑ. A heavier mass is only rough, and the interpolation's noise can make it far too light.", "The remaining notes are on the crystal's structure and ground state.", "r²SCAN can choose the wrong magnetic order, or give one to a crystal that really has none."], "caution": "Some of these results are doubtful; see the notes after them.", "structure": {"cell": {"a": 8.799, "c": 5.48}, "sites": [["La", "6c", 0.0927, 0.3724, 0], ["Tc", "2b", "1/3", "2/3", 0.4911], ["B", "2a", 0, 0, 0.3627], ["O", "6c", 0.0432, 0.1744, 0.3676], ["O", "6c", 0.154, 0.6388, 0.2656], ["O", "6c", 0.1635, 0.6582, 0.7148]], "relaxed_in": "r²SCAN", "starting_structure": "a guess, made by putting other elements into another crystal's structure, and relaxing or resizing it with learned potentials"}, "values": {"electron_mass_mₑ": 15, "electron_masses_by_direction_mₑ": {"in the ab plane": 11, "along c": "over 50"}, "electron_density_of_states_mass_mₑ": 10, "effective_density_of_conduction_states_at_300_K_per_cm3": 8e+20, "distance_to_the_next_conduction_band_of_its_spin_eV": 0.0, "hole_mass_mₑ": 35, "hole_masses_by_direction_mₑ": {"in the ab plane": 35, "along c": 34}, "hole_density_of_states_mass_mₑ": 11, "effective_density_of_valence_states_at_300_K_per_cm3": 9.8e+20, "distance_to_the_next_valence_band_of_its_spin_eV": 0.0}, "ground_state": {"method": "r²SCAN", "program": "dft", "energy_above_hull_meV_per_atom": 0, "magnetic_order": "antiferromagnetic"}, "notes_on_the_results": {"notes": ["Electrons: 10.6 mₑ in the ab plane and 59 along c, with a harmonic mean of 14.6. Their density-of-states mass, with all bands and valleys, is 10.1 mₑ. At the edge's own wavevector, the next band of its spin lies 0.11 eV higher. Among the states within 0.1 eV of the edge, that vertical distance falls to zero.", "The gap of these bands, 1.10 eV, is well under HSE06's, 2.48, so their edges may be other states than the real ones, or have other shapes.", "The magnetic cell is twice as large as the crystal's primitive cell. That folds the bands, so the next band can be the same one, brought from another wavevector.", "The remaining notes are on the crystal's structure and ground state.", "Without a U, the gap in r²SCAN of a compound with moments on an open d shell can be several times too narrow."], "on_the_method": {"known_error": "We have no test on magnets or on bands as narrow as its electrons' and holes', whose masses depend strongly on the functional, and whose real carriers often hop as small polarons."}}, "run_times": {"this_property": ["r²SCAN single point with band energies, 7 runs (56 atoms, 100 k-points, spin-polarised): from 24 s (bands at 1 k-point) to 9.9 min (bands at 160 k-points) on 16 vCPUs, summing to 31 min.", "BoltzTraP2, band interpolation and Boltzmann transport (56 atoms, 16 bands, 36 irreducible k-points): 4 s on 4 vCPUs (AMD EPYC).", "Together these used 8.1 vCPU-hours."]}}